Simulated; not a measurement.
{"material": "amorphous La₄₈Si₄₀Y₁₂ oxynitride with 28% N", "family": "silicate, aluminate and oxynitride glasses", "design": {"Al": 0, "Mg": 0, "Sr": 0, "La": 48, "Y": 12, "Sc": 0, "Ta": 0, "Ti": 0, "nitrogen": 28}, "nominal_atomic_percent": {"La": 19.27, "Si": 16.06, "Y": 4.82, "O": 43.1, "N": 16.76}, "method": "One small cell of this glass, which a learned potential quenched from the melt. r²SCAN in the DFT code relaxed the atoms without spin, in a cell whose volume the potential had set, and HSE06 was run on the result. A gap lies between a cell's highest filled and lowest empty levels at Γ, so tail and defect states count. The formation energy is from the elements' crystals and O₂ and N₂ molecules, with no correction. The quench is many orders of magnitude faster than any real melt's, and the glass has no hydrogen or pores, so a deposited film may be denser or lighter. This composition may crystallise, unmix or lose nitrogen when it is really melted.", "check_against_measurements": "None of these values has been checked against measurements.", "atoms_in_the_cell": {"La": 16, "N": 14, "O": 35, "Si": 13, "Y": 4}, "shows_crystalline_order": false, "formation_energy_ev_per_atom": -2.85, "r2scan_gap_ev": 2.866, "hse06_gap_ev": 3.731, "relaxation": {"converged": true, "steps": 6, "energy_change_ev": -0.187, "largest_force_left_ev_per_angstrom": 0.05}, "structure_from_the_learned_potential": {"cubic_cell_side_angstrom": 10.672, "positions_angstrom": {"La": [[9.441, 5.291, 6.144], [0.302, 1.733, 6.191], [7.324, 10.134, 4.15], [8.813, 3.33, 2.885], [0.056, 7.666, 9.19], [8.119, 3.281, 9.278], [10.009, 10.032, 1.57], [6.061, 7.681, 0.038], [6.033, 1.25, 1.324], [6.176, 10.43, 8.434], [2.82, 5.637, 0.614], [3.878, 8.108, 3.722], [5.028, 4.413, 3.675], [3.768, 2.28, 9.246], [2.224, 1.155, 3.045], [0.716, 8.876, 5.532]], "N": [[0.281, 5.242, 3.781], [2.141, 8.05, 7.789], [7.371, 7.268, 6.37], [2.713, 3.902, 4.573], [9.931, 7.934, 3.099], [2.103, 6.71, 5.363], [8.379, 9.259, 8.398], [0.885, 5.552, 7.696], [7.021, 7.782, 3.477], [3.373, 1.433, 5.282], [3.77, 9.357, 5.927], [8.819, 5.839, 1.972], [2.295, 2.978, 7.283], [0.494, 6.168, 0.962]], "O": [[1.899, 3.857, 9.768], [5.584, 5.697, 1.577], [8.246, 1.256, 7.636], [9.924, 7.571, 6.929], [8.006, 0.613, 2.281], [2.61, 1.249, 0.266], [9.447, 0.815, 9.896], [7.57, 5.258, 4.515], [6.555, 2.623, 3.761], [7.48, 4.31, 7.285], [4.445, 3.531, 0.74], [8.108, 8.403, 1.101], [5.904, 5.124, 9.696], [6.042, 1.819, 9.525], [5.471, 9.979, 0.172], [4.971, 10.424, 3.775], [2.593, 9.658, 2.403], [10.53, 3.122, 8.342], [5.916, 0.533, 6.076], [0.18, 1.595, 1.932], [3.638, 10.313, 8.565], [9.172, 2.906, 5.241], [10.649, 10.626, 7.608], [0.642, 0.231, 4.471], [5.283, 6.354, 5.018], [3.796, 7.645, 0.458], [0.785, 9.361, 10.584], [9.042, 5.861, 9.748], [7.057, 3.489, 0.908], [9.765, 3.767, 0.499], [4.902, 3.544, 6.235], [5.019, 8.15, 8.184], [2.911, 5.936, 2.949], [3.556, 5.696, 7.66], [8.862, 9.525, 5.7]], "Si": [[8.502, 8.431, 6.871], [1.281, 4.006, 8.216], [1.942, 5.393, 4.251], [9.671, 5.42, 0.5], [3.613, 8.923, 7.604], [8.353, 7.475, 2.437], [3.326, 3.021, 5.901], [9.227, 0.128, 8.4], [5.799, 4.464, 0.529], [10.486, 6.365, 2.591], [2.236, 6.455, 7.083], [6.894, 6.736, 4.816], [4.441, 0.149, 5.341]], "Y": [[7.013, 2.604, 5.959], [5.652, 5.829, 7.396], [0.5, 2.137, 10.547], [2.94, 9.661, 0.153]]}}, "structure_relaxed_by_dft": {"cubic_cell_side_angstrom": 10.672, "positions_angstrom": {"La": [[9.419, 5.29, 6.22], [0.343, 1.745, 6.2], [7.283, 10.177, 4.118], [8.866, 3.314, 2.879], [0.038, 7.709, 9.16], [8.122, 3.266, 9.29], [10.051, 10.002, 1.611], [6.052, 7.683, 0.046], [6.059, 1.243, 1.281], [6.166, 10.411, 8.41], [2.799, 5.644, 0.632], [3.867, 8.099, 3.771], [5.068, 4.405, 3.685], [3.758, 2.291, 9.229], [2.259, 1.138, 3.051], [0.637, 8.857, 5.396]], "N": [[0.335, 5.206, 3.729], [2.158, 8.047, 7.822], [7.4, 7.214, 6.403], [2.76, 3.925, 4.59], [9.947, 7.91, 3.16], [2.114, 6.734, 5.336], [8.395, 9.258, 8.388], [0.893, 5.569, 7.686], [7.023, 7.776, 3.517], [3.348, 1.439, 5.312], [3.822, 9.345, 5.939], [8.837, 5.837, 1.99], [2.303, 3.001, 7.304], [0.469, 6.252, 0.919]], "O": [[1.888, 3.846, 9.777], [5.589, 5.703, 1.528], [8.252, 1.257, 7.612], [9.932, 7.611, 6.875], [8.035, 0.663, 2.262], [2.609, 1.231, 0.263], [9.411, 0.816, 9.885], [7.518, 5.22, 4.545], [6.592, 2.6, 3.756], [7.499, 4.272, 7.325], [4.461, 3.491, 0.815], [8.122, 8.41, 1.162], [5.839, 5.03, 9.676], [6.056, 1.793, 9.525], [5.473, 9.955, 0.18], [4.903, 10.458, 3.773], [2.497, 9.625, 2.407], [10.508, 3.169, 8.312], [5.906, 0.549, 6.068], [0.198, 1.627, 1.927], [3.648, 10.336, 8.555], [9.198, 2.938, 5.229], [10.66, 10.633, 7.613], [0.599, 0.254, 4.418], [5.274, 6.367, 5.058], [3.8, 7.643, 0.467], [0.76, 9.395, 10.573], [9.007, 5.872, 9.752], [7.067, 3.5, 0.898], [9.795, 3.792, 0.485], [4.93, 3.525, 6.252], [5.008, 8.153, 8.226], [2.95, 5.935, 2.95], [3.556, 5.687, 7.583], [8.773, 9.542, 5.68]], "Si": [[8.495, 8.433, 6.858], [1.271, 4.028, 8.225], [1.968, 5.396, 4.237], [9.666, 5.441, 0.489], [3.605, 8.928, 7.611], [8.363, 7.465, 2.485], [3.338, 3.031, 5.921], [9.23, 0.13, 8.382], [5.784, 4.439, 0.529], [10.498, 6.351, 2.587], [2.236, 6.484, 7.063], [6.885, 6.718, 4.848], [4.426, 0.163, 5.357]], "Y": [[7.053, 2.589, 5.956], [5.624, 5.773, 7.399], [0.511, 2.109, 10.547], [2.921, 9.649, 0.136]]}}, "run_times": ["a learned potential's quench at 7 K/ps in LAMMPS, 4 melts to a run, 4 runs (399 to 401 atoms): 3,695 to 4,232 s each on 4 vCPUs (AMD EPYC).", "a learned potential's quench of 6 small cells in LAMMPS (82 atoms): 268 s on 4 vCPUs (AMD EPYC).", "r²SCAN relaxation, 6 runs (80 to 82 atoms): 34 to 57 s each on 16 vCPUs (AMD EPYC).", "r²SCAN single point, 6 runs (80 to 82 atoms): 9 to 11 s each on 16 vCPUs (AMD EPYC, Intel Xeon).", "HSE06 single point, 6 runs (80 to 82 atoms): 17 to 28 s each on 16 vCPUs (AMD EPYC, Intel Xeon)."]}